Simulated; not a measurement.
{"material": "P2₁3 PtAl(110) on Im-3 IrSb₃(110)", "family": "metals on semiconductors and insulators", "design": {"substrate": "IrSb3", "film": "PtAl", "fit": 1}, "method": "One abrupt interface between two stoichiometric slabs in vacuum, at 0 K, with the film strained to the substrate. Indices are on the axes of each space group's standard setting. Each crystal was relaxed beforehand in r²SCAN+rVV10 in VASP. The learned potential PET-MAD ranked its faces and endings, and with D3 chose the arrangement, and but for magnetic metals and some other magnets set the film's thinning and inner displacements and each slab's far face, which DFT holds as they are. r²SCAN+rVV10 in our DFT code (PAW, 480 eV, dipole correction) relaxed up to 6 Å on each side of the interface, and the same atoms of each slab alone, for up to three pairs of endings. The values are those of the pair with the highest work of separation less the cost of its two cuts, which is the potential's less what the bare slabs gain in DFT. A further search with PET-MAD and D3 then tried IrSb₃(110) with further neutral cuts. Its best pair of endings was relaxed in the same way, with its next if that was within 0.5 J/m², unless the potential put them over 1.5 J/m² behind the first search's best. They're ranked against single points of the first search's leading pair on that build. In that ranking the cuts' costs are from the bare slabs' DFT energies, with the potential's allowance for one face of a slab having relaxed more than the other. Any lead of under 0.4 J/m² then counts as a tie, as does one against a further pair that rests on the cost of a slab whose two faces are unlike. Band edges are those of the unstrained bulk crystals in HSE06, plus any spin–orbit shift, lined up by the atoms' potentials in each slab's middle, and followed to the interface along any field there. The spin–orbit shifts of IrSb₃ are from r²SCAN in VASP.", "check_against_measurements": {"summary": "The barriers were compared with published measurements on 249 pairs, whatever face was measured and with a pair's two barriers related by its measured gap, and were 0.45 eV off for electrons and 0.53 for holes (root mean square), with the largest misses on wide gaps. Their differences between two substrates under one metal beat predicting none, though for electrons only narrowly without the gaps of over 5 eV, but those between two metals on one substrate didn't: they were 0.44 eV off against 0.38, though 70% of those measured at 0.2 eV or more had the right sign. The works were compared with those of 62 pairs, mostly from liquid drops on ceramics or glass and then raised by 28% (the median by which the solid metals' calculated surface energies exceed their liquids' measured surface tensions), and were 0.76 J/m² too high on average, most of all on nitrides, SiC and diamond, and their differences were worse than predicting none (1.04 against 0.54 J/m²). The dipole is unchecked. Where two metals' barriers were calculated to differ by 0.65 eV or more, the measured difference was typically a third of that, so a ranking of metals is the calculation's, and may not hold in real contacts. The 25 electron barriers that were calculated at 0.6 eV or less, with 1.5 eV or more for holes, were 0.5 eV too low on average. About a fifth of the library was added after this comparison: most of its magnets, ordered alloys and semimetals, every crystal of over 24 atoms, and those with Pr, Nd or a noble gas. Eleven electron barriers with those metals, seven of them Cr's, were then 0.77 eV off, or 0.43 without Cr on BN, which was 2.2 eV too low. Three more were stopped unfinished.", "properties": {"electron barrier": {"bar": "missed, with an error in a change of substrate of 0.63 eV, against a bar of 0.40 and 1.31 for predicting no change", "least_change_taken_as_resolved": "0.65 eV"}, "hole barrier": {"bar": "missed, with an error in a change of substrate of 0.80 eV, against a bar of 0.40 and 1.71 for predicting no change", "least_change_taken_as_resolved": "0.8 eV"}}, "failed": {"a barrier's change between two metals on one substrate": "an error of 0.44 eV, against a bar of 0.40 and 0.38 for predicting no change", "work of separation": "an error in a change of 1.04 J/m², against a bar of 0.45 and 0.54 for predicting no change"}}, "known_limit": "Against measurements of liquid metals on crystals with a gap, this method's works of separation did worse than predicting no change. They are those of ideal, clean faces, and can be many times the measured ones, above all on diamond, SiC and nitrides.", "warnings": ["Nothing tests how far the two crystals would react in time, or whether this interface could be grown. Other faces, endings or oxygen contents can give very different values."], "caution": "Some of these results are doubtful; see the notes after them.", "substrate": {"formula": "IrSb3", "space_group": "Im-3", "lattice_lengths_A": [9.291, 9.291, 9.291], "face": "(110)", "cells_in_the_ending": 1, "outer_planes_before_relaxing": "Sb₂, Ir₂Sb₂ at 1.1 Å, Sb₂ at 2.1 Å", "on_the_relaxed_bare_face": "each element's outermost atom lies at a depth of 0.0 Å for Sb and 1.2 Å for Ir", "hse06_gap_eV": 0.7, "r2scan_rvv10_gap_without_spin_orbit_coupling_eV": 0.43, "spin_orbit_coupling_included": true, "bare_ionisation_energy_eV": 4.74, "bare_electron_affinity_eV": 4.04}, "film": {"formula": "PtAl", "space_group": "P2_13", "lattice_lengths_A": [4.869, 4.869, 4.869], "face": "(110)", "cells_in_the_ending": 1, "outer_planes_before_relaxing": "PtAl, Pt at 0.7 Å, Pt at 1.1 Å, PtAl at 1.7 Å", "on_the_relaxed_bare_face": "each element's outermost atom lies at a depth of 0.0 Å for Al and 0.3 Å for Pt", "note": "The lattice lengths are the unstrained crystal's, and the bare levels the strained film's.", "bare_work_function_eV": 4.67}, "fit": "2 cells of PtAl(110) on 1 of IrSb₃(110), with [1-11] along [1-1-1], in 61.0 Å² and 128 atoms; the film is strained by −4.6% and −4.6% in the plane and +5.4% along its normal", "values": {"electron_barrier_eV": 0.87, "hole_barrier_eV": -0.17, "work_of_separation_J_per_m2": null, "shortest_distance_across_A": 2.45, "interface_dipole_eV": null}, "standard_errors": {"work_of_separation_J_per_m2": null, "electron_barrier_eV": 0.3, "hole_barrier_eV": 0.3, "interface_dipole_eV": null, "shortest_distance_across_A": 0.05}, "definitions": {"electron_barrier_eV": "The substrate's conduction edge less the Fermi level.", "hole_barrier_eV": "The Fermi level less the substrate's valence edge.", "work_of_separation_J_per_m2": "The energy to part the interface into two relaxed slabs, with the film still strained.", "shortest_distance_across_A": "The shortest distance between an atom of the substrate and one of the film.", "interface_dipole_eV": "How far joining raises the film's levels against the substrate's, from where a common vacuum level puts them.", "standard_errors": "Rough allowances for tied endings, a field in a slab, charge in r²SCAN's bands or a semimetal's gap on the k-mesh. They aren't statistical, and leave out the method's own error."}, "search": ["IrSb₃ ends, before relaxing and in one cell of its face, in Sb₂, Ir₂Sb₂ at 1.1 Å, Sb₂ at 2.1 Å", "PtAl ends, before relaxing and in one cell of its face, in PtAl, Pt at 0.7 Å, Pt at 1.1 Å, PtAl at 1.7 Å", "PtAl is chiral, and the search may have laid it in either hand"], "other_endings": null, "bonding": "shortest distance across 2.45 Å (Al–Ir, the film's atom first); contacts within 1.17 times their covalent radii and 0.7 Å of both atoms' shortest: Al–Ir 3.3 per nm² at 2.45–2.51 Å, Pt–Sb 11.5 per nm² at 2.56–2.81 Å, Pt–Ir 3.3 per nm² at 2.93–3.02 Å, Al–Sb 1.6 per nm² at 2.96 Å", "structure": {"cell_A": [[8.046, 0.0, 0.0], [-2.682, 7.586, 0.0], [0.0, 0.0, 53.76]], "symbols": "Sb Sb Sb Ir Ir Sb Sb Sb Sb Sb Sb Ir Ir Sb Sb Sb Sb Sb Sb Ir Ir Sb Sb Sb Sb Sb Sb Ir Ir Sb Sb Sb Sb Sb Sb Ir Ir Sb Sb Sb Sb Sb Sb Ir Ir Sb Sb Sb Sb Sb Sb Ir Ir Sb Sb Sb Sb Sb Sb Ir Ir Sb Sb Sb Al Al Pt Al Pt Pt Pt Al Al Al Pt Al Pt Pt Pt Al Al Al Pt Al Pt Pt Pt Al Al Al Pt Al Pt Pt Pt Al Al Al Pt Al Pt Pt Pt Al Al Al Pt Al Pt Pt Pt Al Al Al Pt Al Pt Pt Pt Al Al Al Pt Al Pt Pt Pt Al", "substrate_atoms": 64, "positions_from_the_learned_potential_A": [[5.39, 1.87, 7.04], [2.66, 5.6, 6.9], [0.96, 3.2, 6.9], [4.14, 0.02, 8.16], [6.72, 3.67, 8.15], [2.58, 2.03, 8.98], [4.31, 4.47, 8.98], [0.02, 5.67, 9.16], [5.41, 0.12, 10.33], [7.05, 2.45, 10.32], [-1.64, 6.85, 11.24], [4.04, 5.68, 11.32], [1.35, 1.88, 11.32], [1.68, 4.5, 11.36], [5.33, 3.67, 12.37], [3.68, 1.34, 12.37], [0.04, 5.66, 13.38], [0.04, 1.8, 13.6], [3.68, 6.95, 13.6], [6.7, 3.79, 14.61], [4.02, -0.0, 14.61], [5.33, 5.79, 15.61], [1.68, 0.64, 15.61], [5.33, 1.92, 15.83], [0.04, 3.92, 16.84], [1.68, 6.24, 16.84], [3.68, 3.09, 17.84], [1.34, 1.9, 17.89], [4.02, 5.69, 17.89], [7.05, 0.71, 17.94], [-0.04, 7.46, 18.94], [-1.68, 5.14, 18.94], [5.4, 1.87, 19.95], [2.72, 5.59, 20.17], [1.0, 3.16, 20.17], [4.02, -0.0, 21.17], [6.7, 3.79, 21.17], [2.64, 2.0, 22.18], [4.36, 4.43, 22.18], [-0.04, 5.72, 22.4], [5.4, 0.13, 23.41], [7.05, 2.45, 23.41], [-1.68, 6.88, 24.41], [4.02, 5.69, 24.46], [1.34, 1.9, 24.46], [1.68, 4.5, 24.51], [5.33, 3.67, 25.51], [3.68, 1.34, 25.51], [0.04, 5.66, 26.52], [0.04, 1.8, 26.74], [3.68, 6.95, 26.74], [6.7, 3.78, 27.74], [4.03, 0.01, 27.77], [5.36, 5.82, 28.72], [1.67, 0.62, 28.72], [5.27, 1.96, 29.02], [0.16, 3.88, 29.87], [1.7, 6.26, 30.01], [3.54, 3.22, 30.95], [1.32, 1.87, 30.95], [4.02, 5.78, 30.96], [6.98, 0.77, 31.23], [-0.18, 7.39, 32.16], [6.14, 4.25, 31.87], [4.92, 4.14, 46.86], [4.73, 1.13, 46.56], [1.24, 6.4, 45.98], [2.06, 4.1, 45.99], [1.2, 1.93, 45.39], [3.87, 2.81, 44.81], [0.15, 4.31, 44.15], [3.0, 0.54, 44.06], [2.05, 5.82, 43.42], [2.0, 2.99, 43.03], [3.88, 4.51, 42.27], [4.72, 2.15, 42.35], [1.2, 7.51, 41.63], [1.23, 4.65, 41.18], [2.87, 2.38, 40.55], [0.37, 2.39, 40.46], [4.74, 3.89, 39.81], [4.71, 1.07, 39.39], [1.24, 6.39, 38.65], [2.06, 4.03, 38.75], [1.23, 1.8, 38.04], [3.94, 2.74, 37.59], [0.2, 4.26, 36.96], [3.08, 0.47, 36.85], [2.1, 5.77, 36.2], [2.11, 2.94, 35.82], [3.98, 4.48, 35.0], [4.77, 2.14, 35.01], [1.28, 7.45, 34.37], [1.32, 4.58, 34.12], [2.86, 2.28, 33.36], [0.4, 2.35, 33.26], [2.24, 0.35, 46.86], [-0.63, 4.92, 46.56], [6.6, 2.61, 45.98], [7.43, 0.3, 45.99], [3.88, 5.72, 45.39], [-1.49, 6.6, 44.81], [5.52, 0.52, 44.15], [5.69, 4.33, 44.06], [-0.64, 2.03, 43.42], [4.68, 6.78, 43.03], [1.2, 0.72, 42.27], [-0.64, 5.95, 42.35], [6.57, 3.72, 41.63], [6.59, 0.86, 41.18], [5.55, 6.17, 40.55], [3.05, 6.18, 40.46], [2.06, 0.1, 39.81], [-0.66, 4.87, 39.39], [6.59, 2.59, 38.65], [7.41, 0.24, 38.74], [3.91, 5.6, 38.03], [-1.43, 6.52, 37.59], [5.56, 0.48, 36.89], [5.74, 4.26, 36.83], [-0.61, 2.0, 36.17], [4.74, 6.74, 35.8], [1.26, 0.69, 35.13], [-0.57, 5.92, 35.12], [6.67, 3.71, 34.4], [6.62, 0.83, 33.98], [5.66, 6.28, 33.37], [3.07, 6.08, 33.19]], "relaxed_positions_A": [[5.39, 1.87, 7.04], [2.66, 5.6, 6.9], [0.96, 3.2, 6.9], [4.14, 0.02, 8.16], [6.72, 3.67, 8.15], [2.58, 2.03, 8.98], [4.31, 4.47, 8.98], [0.02, 5.67, 9.16], [5.41, 0.12, 10.33], [7.05, 2.45, 10.32], [-1.64, 6.85, 11.24], [4.04, 5.68, 11.32], [1.35, 1.88, 11.32], [1.68, 4.5, 11.36], [5.33, 3.67, 12.37], [3.68, 1.34, 12.37], [0.04, 5.66, 13.38], [0.04, 1.8, 13.6], [3.68, 6.95, 13.6], [6.7, 3.79, 14.61], [4.02, 0.0, 14.61], [5.33, 5.79, 15.61], [1.68, 0.64, 15.61], [5.33, 1.92, 15.83], [0.04, 3.92, 16.84], [1.68, 6.24, 16.84], [3.68, 3.09, 17.84], [1.34, 1.9, 17.89], [4.02, 5.69, 17.89], [7.05, 0.71, 17.94], [-0.04, 7.46, 18.94], [-1.68, 5.14, 18.94], [5.4, 1.87, 19.95], [2.72, 5.59, 20.17], [1.0, 3.16, 20.17], [4.02, 0.0, 21.17], [6.7, 3.79, 21.17], [2.64, 2.0, 22.18], [4.36, 4.43, 22.18], [-0.04, 5.72, 22.4], [5.4, 0.13, 23.41], [7.05, 2.45, 23.41], [-1.68, 6.88, 24.41], [4.02, 5.69, 24.46], [1.34, 1.9, 24.46], [1.68, 4.5, 24.51], [5.33, 3.67, 25.51], [3.68, 1.34, 25.51], [0.04, 5.66, 26.52], [0.04, 1.8, 26.74], [3.68, 6.95, 26.74], [6.71, 3.79, 27.74], [4.03, 0.0, 27.76], [5.37, 5.83, 28.73], [1.67, 0.62, 28.72], [5.26, 1.97, 29.03], [0.12, 3.88, 29.9], [1.67, 6.28, 30.02], [3.5, 3.24, 30.96], [1.3, 1.87, 30.96], [4.0, 5.8, 30.94], [6.98, 0.76, 31.24], [-0.21, 7.4, 32.17], [6.09, 4.28, 31.87], [4.94, 4.14, 46.94], [4.75, 1.12, 46.64], [1.26, 6.4, 46.06], [2.08, 4.09, 46.07], [1.22, 1.92, 45.46], [3.89, 2.8, 44.89], [0.17, 4.31, 44.23], [3.02, 0.53, 44.14], [2.07, 5.82, 43.5], [2.02, 2.98, 43.11], [3.9, 4.5, 42.35], [4.74, 2.15, 42.43], [1.22, 7.5, 41.71], [1.25, 4.64, 41.26], [2.89, 2.37, 40.62], [0.39, 2.38, 40.54], [4.76, 3.88, 39.89], [4.73, 1.07, 39.47], [1.26, 6.39, 38.72], [2.1, 4.01, 38.82], [1.25, 1.78, 38.1], [3.99, 2.72, 37.62], [0.25, 4.24, 37.05], [3.09, 0.46, 36.9], [2.12, 5.76, 36.25], [2.15, 2.92, 35.86], [3.98, 4.47, 34.98], [4.77, 2.1, 35.08], [1.27, 7.44, 34.41], [1.31, 4.55, 34.18], [2.88, 2.31, 33.39], [0.41, 2.34, 33.26], [2.26, 0.34, 46.94], [-0.61, 4.91, 46.64], [6.62, 2.6, 46.06], [7.45, 0.3, 46.07], [3.9, 5.71, 45.46], [-1.47, 6.59, 44.89], [5.54, 0.51, 44.23], [5.71, 4.33, 44.14], [-0.62, 2.02, 43.5], [4.7, 6.77, 43.11], [1.22, 0.71, 42.35], [-0.62, 5.94, 42.43], [6.59, 3.71, 41.71], [6.61, 0.85, 41.26], [5.57, 6.17, 40.62], [3.07, 6.17, 40.54], [2.08, 0.09, 39.89], [-0.64, 4.86, 39.47], [6.61, 2.59, 38.72], [7.45, 0.22, 38.81], [3.94, 5.58, 38.09], [-1.4, 6.5, 37.62], [5.59, 0.46, 36.96], [5.76, 4.25, 36.85], [-0.59, 1.99, 36.23], [4.77, 6.72, 35.83], [1.27, 0.69, 35.13], [-0.56, 5.89, 35.2], [6.65, 3.7, 34.44], [6.65, 0.81, 34.02], [5.67, 6.28, 33.42], [3.05, 6.04, 33.19]], "largest_force_eV_per_A": 0.015}, "notes_on_the_results": {"warnings": ["The Fermi level has reached r²SCAN's own valence band, whose carriers hold it back, so the barriers are less sure. The edges are read just behind the relaxed atoms.", "A negative barrier's size isn't reliable, since the edges were corrected after the charge had settled, and the k-mesh misses the band's extremum. It means that there is little or no barrier, and that the other is about the gap.", "Another arrangement ties with the reported one, so its values could have come first.", "A pair of endings that didn't go on to DFT is about as low in the potential, and the standard errors don't allow for it.", "The comparison with measurements was made on an earlier build than this pair's runs, and wasn't repeated on theirs."], "why_null": "Values of work_of_separation_J_per_m2, interface_dipole_eV and other_endings that aren't known to be sound are left out."}, "run_times": ["structure search with the learned potential PET-MAD and D3 (128 atoms): 441 s on 16 vCPUs (AMD EPYC).", "r²SCAN+rVV10 potentials and edges of a bulk crystal in our DFT code (16 atoms): 8 s on 16 vCPUs (AMD EPYC).", "HSE06 band edges of a bulk crystal in our DFT code (16 atoms): 13 s on 16 vCPUs (AMD EPYC).", "r²SCAN+rVV10 relaxation of a slab in our DFT code, 7 runs (64 to 128 atoms): 48 to 702 s each on 16 vCPUs (Intel Xeon).", "r²SCAN+rVV10 single point of a slab in our DFT code, 7 runs (64 to 128 atoms): 100 to 743 s each on 16 vCPUs (Intel Xeon).", "structure search with the learned potential PET-MAD and D3 (128 atoms): 322 s on 16 vCPUs (Intel Xeon).", "r²SCAN+rVV10 single point of a slab in our DFT code, 5 runs (64 to 128 atoms): 72 to 375 s each on 16 vCPUs (AMD EPYC, Intel Xeon).", "r²SCAN+rVV10 single point of a slab in our DFT code, 3 runs (64 atoms): 58 to 89 s each on 8 vCPUs (AMD EPYC).", "potentials and band edges of a bulk crystal in our DFT code, in r²SCAN+rVV10 (16 atoms): 7 s on 16 vCPUs (Intel Xeon).", "r²SCAN+rVV10 relaxation of a slab in our DFT code, 2 runs (128 atoms): 173 to 330 s each on 16 vCPUs (AMD EPYC).", "r²SCAN+rVV10 relaxation of a slab in our DFT code, 3 runs (64 atoms): 83 to 131 s each on 8 vCPUs (AMD EPYC).", "energies of bare slabs, with their faces cut and relaxed, in the learned potential PET-MAD with D3, 2 runs (64 atoms): 31 to 35 s each on 4 vCPUs (AMD EPYC).", "HSE06 band edges of IrSb₃, at listed points and over the zone, in our DFT code (16 atoms): 13 s on 16 vCPUs (AMD EPYC)."]}